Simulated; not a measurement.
{"reaction": "MoCl5 + cyclo[OSiH2OSiH2OSiH2] → Mo(OSiH2OSiH2OSiH2Cl)Cl4", "site": "cyclo[OSiH2OSiH2OSiH2] stands for a siloxane ring of three Si. The surface is silica.", "what": "Exchange, which opens the ring. It breaks Mo–Cl and Si–O, and makes Mo–O and Si–Cl.", "about": "In area-selective deposition, unwanted growth often starts at a few sites or flaws of the surface that should stay bare. This is one first reaction at such a site, of a precursor, a fragment of one, an inhibitor, a co-reactant or a by-product. The second reactant is a small molecule that stands for one site of a surface, and its other groups only cap the bonds that would go on into the solid. It's free in the gas, so it lacks the solid's stiffness, crowding and neighbouring sites, and a cap that bends round and binds can set a value or a trend. Each molecule is taken as a monomer, though some dimerise, as many of Al's do. The entropies and rates are those of two free molecules, so they don't give a chance of sticking to a surface. The reaction was listed by rule, so the same pair may react faster in another way, and its molecules may never have been made. A complex may be held by a cap, and needn't be the lowest. Formulas show which atoms were joined at the start, and no multiple bonds.", "method": {"program": "PySCF 2.15.1, in Gaussian basis sets with density fitting. Elements beyond Kr have scalar-relativistic core potentials, and lighter ones no relativity.", "search": "The learned potential OrbMol-v2 searched each molecule's shapes, conformers and spins. It sought the path from random guesses with the bonds half made, and by drawing the free molecules together, and followed each saddle down on both sides. Isomers of one complex are taken to interconvert freely.", "structures": "The lowest few forms of each molecule and the lowest path's saddles were relaxed in ωB97X-D3(BJ), in def2-TZVP with def2-SVP on C and H. So were that path's intermediates, and the reactants' complex and the deepest one where the potential binds them by over 34 kJ/mol, in one whole spin. That functional also gave the harmonic vibrations (by finite differences), the dipoles, the Mayer bond orders and the Hirshfeld charges, whose free atoms are spherical, spin-restricted Hartree–Fock ones.", "energies": "Single points on those structures in def2-TZVPD, with no counterpoise correction. ωB97M-V is the main method, and each molecule has the spin that is lowest in it. Open shells are unrestricted, and so is a singlet saddle, pair's complex or molecule with a partly filled d shell, where ωB97X-D3(BJ) finds that lower. Those states were tested for stability only in that functional, from which the others start. The d⁰ molecules of Cr, Ru and Os were tested too, unless a doubt says otherwise, but are taken as open shells only where all four functionals prefer that by 8 kJ/mol or more, since exact exchange favours it. Other singlet molecules are restricted and untested. r²SCAN has no exact exchange, and usually puts barriers too low. Spin–orbit coupling is left out, but for the levels of free O, OH and halogen atoms, which are from separate first-order PBE0 runs in our DFT code.", "thermal_terms": "Ideal gases at 1 bar, of rigid rotors with unscaled harmonic vibrations, each in one conformer. The entropy of modes under about 100 cm⁻¹ is damped by Grimme's formula. All the methods share these terms.", "rates": "Transition-state theory from the free reactants over each saddle, with Eckart's tunnelling. That is in series with their meeting, as hard spheres 5 Å across, and with the products' parting, by detailed balance with such a meeting (or for a single product, with its falling apart at kT/h). They're forward rates, in the limit of high pressure, with any complex in a steady state. An error of 10 kJ/mol changes one eightfold at 300 °C. The shared entropies' error can be tenfold too, and isn't in the spread."}, "known_errors": ["Against measurements on small molecules, ωB97M-V missed three of our five marks. Its reaction enthalpies are off by 7 kJ/mol on average (8%) in 27 cases with no transition metal, which passed, and by 20 (24%) in 14 with one, which missed. Its 16 rates of abstraction are off threefold on average, which passed. Its 12 other rates are off twentyfold, and their changes between like cases by 106%, which missed. The worst are its only two of transition metals: Ti(NMe2)4 with NH3 is ten million times too slow, for no known reason, and Fe(CO)4 with H2, which changes spin, 20,000 times too fast. Its 20 activation energies are off by 7 kJ/mol (42%), which missed. In that order CCSD(T), which lacks that Ti case, is off by 6%, 16%, elevenfold, eightfold and 21%. Four more cases have no calculated rate. Nearly all the rates are of silanes and germanes, and none is of Mo, W, Ru, Rh or Ir, nor of an exchange between centres, a silylation, an addition to an oxo or a transfer of O.", "In 47 random cases with a rate, most of them small, a separate search from other random starts gave one over ten times higher in 1 (2%), by 300,000 times, and over ten times lower in 2.", "DFT refines only the potential's lowest saddle for a stage, unless that fails. ", "No site's model was checked against a measurement on a surface. So a small difference between two sites may be chance."], "molecules": {"MoCl5": {"spin": "doublet", "reacting_bonds": ["Mo–Cl 2.28 Å, order 1.13"], "charges_e": ["Mo +0.65"], "dipole_D": 1.23, "symmetry_number": 2}, "cyclo[OSiH2OSiH2OSiH2]": {"spin": "singlet", "reacting_bonds": ["Si–O 1.64 Å, order 1.11"], "charges_e": ["Si +0.51"], "dipole_D": 0.0, "symmetry_number": 6}, "Mo(OSiH2OSiH2OSiH2Cl)Cl4": {"spin": "doublet", "reacting_bonds": ["Mo–O 1.80 Å, order 1.09", "Si–Cl 2.10 Å, order 0.95"], "charges_e": ["Mo +0.70", "Si +0.44"], "dipole_D": 3.71, "symmetry_number": 1}}, "the_parted_bond_in_the_product": "Mo–Cl 2.76 Å, order 0.37", "reaction_enthalpy_at_298_K_kJ_mol": {"ωB97M-V": -52.9, "PW6B95-D3(BJ)": -51.0, "PBE0-D3(BJ)": -47.9, "r²SCAN-D4": -42.6, "range": "10.3 kJ/mol, 21% of their mean size", "signs": "agree"}, "of_which_zero_point_kJ_mol": 3.2, "reaction_entropy_at_298_K_J_mol_K": -172.7, "ωB97M-V_reaction_free_energy_at_1_bar_kJ_mol": {"100 °C": 11.8, "200 °C": 29.0, "300 °C": 46.0, "400 °C": 62.7}, "paths": [{"whole_spin": "doublet", "tries": 128, "path": "The lowest found. A lower one may exist.", "stages": [{"saddle_between": "the reactants' complex and the product, by descents on the potential, whose saddle is like this one", "imaginary_mode_cm-1": "159i", "enthalpy_over_the_free_reactants_at_298_K_kJ_mol": {"ωB97M-V": 44.5, "PW6B95-D3(BJ)": 39.5, "PBE0-D3(BJ)": 43.2, "r²SCAN-D4": 50.3, "range": "10.8 kJ/mol, 24% of their mean size", "signs": "agree"}, "of_which_zero_point_kJ_mol": 3.5, "entropy_at_298_K_J_mol_K": -193.0, "parting": ["Mo–Cl 2.51 Å, order 0.60", "Si–O 2.01 Å, order 0.43"], "forming": ["Mo–O 1.96 Å, order 0.57", "Si–Cl 2.29 Å, order 0.68"], "charge_on_the_first_reactants_atoms_e": 0.06, "spin_on_them": 0.99, "structure_Å": "Mo 0.00 0.00 0.00; Cl -0.08 2.07 -1.41; Cl -1.20 -0.88 -1.63; Cl 2.02 -0.65 -0.91; Cl 0.14 -1.66 1.48; Cl -1.78 0.87 1.15; O 1.07 1.39 0.88; Si 0.60 3.28 0.41; H -0.27 4.35 -0.13; H 2.01 3.53 0.06; O 0.29 3.51 2.01; Si 1.00 2.98 3.38; H 0.10 2.04 4.08; H 1.37 4.13 4.23; O 2.39 2.19 2.95; Si 2.55 1.17 1.69; H 2.63 -0.23 2.14; H 3.65 1.58 0.81"}], "lowest_complexes_found": [{"what": "the reactants' complex", "enthalpy_over_the_free_reactants_at_298_K_kJ_mol": {"ωB97M-V": -40.9, "PW6B95-D3(BJ)": -46.8, "PBE0-D3(BJ)": -40.3, "r²SCAN-D4": -35.3, "range": "11.5 kJ/mol, 28% of their mean size", "signs": "agree"}, "entropy_at_298_K_J_mol_K": -180.8, "parting": ["Mo–Cl 2.31 Å, order 1.08", "Si–O 1.70 Å, order 0.86"], "forming": ["Mo–O 2.31 Å, order 0.23", "Si–Cl 3.13 Å, order 0.08"], "charge_on_the_first_reactants_atoms_e": 0.01, "spin_on_them": 0.98}]}], "rates": {"°C": [100, 200, 300, 400], "log10_rate_constant_cm3_per_molecule_and_s": {"ωB97M-V": [-22.7, -21.2, -20.1, -19.4], "PW6B95-D3(BJ)": [-22.0, -20.6, -19.7, -19.0], "PBE0-D3(BJ)": [-22.5, -21.0, -20.0, -19.3], "r²SCAN-D4": [-23.5, -21.8, -20.7, -19.8], "range": [1.5, 1.2, 1.0, 0.8]}, "ωB97M-V_log10_chance_per_collision": [-13.1, -11.6, -10.6, -9.9], "ωB97M-V_limited_at_300_°C_by": "a saddle", "ωB97M-V_tunnelling_factor_at_the_highest_saddle": [1.0, 1.0, 1.0, 1.0]}, "doubts": ["Some of these results are doubtful; see the notes after them."], "notes_on_the_results": {"doubts": ["In the product the new group has bent back and binds the metal again (Mo–Cl 2.76 Å, order 0.37), which lowers its enthalpy and entropy. A surface may not allow that, unless it's by a neighbouring group of the site itself.", "In the product the parted bond is only 0.48 Å longer than it was, so some of it remains, as a bridge or as in a σ complex."]}, "run_times": ["search over shapes, conformers and spins, with the learned potential OrbMol-v2, 3 runs (6 to 18 atoms): 19 to 165 s each on 4 vCPUs (AMD EPYC, Intel Xeon).", "ωB97X-D3(BJ) relaxations and vibrations, and single points in four functionals, in PySCF (6 atoms): 1,621 s on 16 vCPUs (AMD EPYC).", "ωB97X-D3(BJ) relaxations and vibrations, and single points in four functionals, in PySCF (12 atoms): 376 s on 8 vCPUs (AMD EPYC).", "ωB97X-D3(BJ) relaxations and vibrations, and single points in four functionals, in PySCF (18 atoms): 7,668 s on 32 vCPUs (AMD EPYC).", "search for a reaction's path, with the learned potential OrbMol-v2, 2 runs (18 atoms): 496 to 553 s each on 16 vCPUs (AMD EPYC).", "ωB97X-D3(BJ) saddle search and vibrations, and single points in four functionals, in PySCF (18 atoms): 3,417 s on 32 vCPUs (AMD EPYC).", "ωB97X-D3(BJ) relaxation of a complex, its vibrations, and single points in four functionals, in PySCF (18 atoms): 4,722 s on 32 vCPUs (Intel Xeon)."]}